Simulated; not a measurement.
{"series": "Adsorption of the compounds MH3 on amorphous Al₂O₃ with 7.2 OH per nm²", "what_changes": "the central atom M", "about": "These values are gathered from the members' own records, and the series may have further members that aren't given here. A pair of members is compared in the methods that have both. The methods disagree on it if two put it in opposite orders, each by more than any stated margin, and it's otherwise too close to tell if one is within that margin. Signs are counted likewise. A percentage is null where the mean size is within the margin. Agreement between methods doesn't show that they're right.", "quantities": [{"quantity": "adsorption energy, in eV", "methods_and_checks": ["Plane-wave PAW DFT, with one adsorbate in a periodic slab's cell. A learned potential proposed the poses, r²SCAN+rVV10 relaxed the best, and the other functionals took its lowest structure, which they relaxed again on metals and left as it was elsewhere, so another form may be lower in them. Each value is for the lowest structure found in which the adsorbate stays whole, counted from the clean slab and the free adsorbate, and is negative for binding. A member that reacted in every start, or in effect in its lowest structure, is missing. Reactions weren't searched for and no barrier was calculated, so a member with no remark on a lower product may be only metastable too. Members can also differ in their cell, as each one's coverage shows, and unlike surfaces in their slab's thickness and in how fully they're ended."], "members": [{"member": "BH3", "note": "0.9 per nm²; B bonded to the surface's O at 1.58 Å, with 1 O–H bond of the slab opened; counted from a metastable form of the clean slab; counted from the monomer, though its vapour can be largely dimers; its class is unchecked against measurements", "r²SCAN+rVV10": -1.72, "rev-vdW-DF2": -1.56, "RPBE-D3": -1.5, "HSE06-D3": -1.75, "ωB97M-V": -1.7}, {"member": "PH3", "note": "0.9 per nm²; P bonded to the surface's Al at 2.64 Å; counted from a metastable form of the clean slab; its class is unchecked against measurements", "r²SCAN+rVV10": -0.5, "rev-vdW-DF2": -0.46, "RPBE-D3": -0.47, "HSE06-D3": -0.57, "ωB97M-V": -0.49}, {"member": "AsH3", "note": "0.9 per nm²; no bond to the surface; counted from a metastable form of the clean slab; its class is unchecked against measurements", "r²SCAN+rVV10": -0.4, "rev-vdW-DF2": -0.34, "RPBE-D3": -0.37, "HSE06-D3": -0.48, "ωB97M-V": -0.41}], "agreement": {"margin": 0.05, "all methods": {"on_each_member's_sign": {"agree": 3, "disagree": 0}, "on_each_pair's_order": {"agree": 3, "disagree": 0}}, "rev-vdW-DF2 against r²SCAN+rVV10": {"on_each_member's_sign": {"agree": 3, "disagree": 0}, "on_each_pair's_order": {"agree": 3, "disagree": 0}, "mean_difference": 0.0867, "mean_absolute_difference_as_percent_of_the_mean_size": 9.9, "mean_absolute_difference_in_changes_between_members_as_percent_of_their_mean_size": 9.1}, "RPBE-D3 against r²SCAN+rVV10": {"on_each_member's_sign": {"agree": 3, "disagree": 0}, "on_each_pair's_order": {"agree": 3, "disagree": 0}, "mean_difference": 0.0933, "mean_absolute_difference_as_percent_of_the_mean_size": 10.7, "mean_absolute_difference_in_changes_between_members_as_percent_of_their_mean_size": 14.4}, "HSE06-D3 against r²SCAN+rVV10": {"on_each_member's_sign": {"agree": 3, "disagree": 0}, "on_each_pair's_order": {"agree": 3, "disagree": 0}, "mean_difference": -0.06, "mean_absolute_difference_as_percent_of_the_mean_size": 6.9, "mean_absolute_difference_in_changes_between_members_as_percent_of_their_mean_size": 3.8}, "ωB97M-V against r²SCAN+rVV10": {"on_each_member's_sign": {"agree": 3, "disagree": 0}, "on_each_pair's_order": {"agree": 3, "disagree": 0}, "mean_difference": 0.00667, "mean_absolute_difference_as_percent_of_the_mean_size": 1.5, "mean_absolute_difference_in_changes_between_members_as_percent_of_their_mean_size": 2.3}}}]}